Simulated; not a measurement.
{"formula": "Y6PdS4", "space_group": "Cmcm", "property": "magnetic ground state among collinear orders", "method": {"name": "r²SCAN", "program": "dft", "known_error": "On metals with no moment on V to Ni or in an f shell in our tests, it told rightly whether a magnet has a net moment or is an antiferromagnet in 4 of 7, gave moments to 7 of 18 that have no magnetic order, and made weak magnets' moments several times too large. Its competing phases and elements may have used any of our builds. Put on one zero, their energies agreed within 0.13 meV per atom in nine of ten, but about one magnetic run in fifty ended in another state."}, "notes": ["The moments are spins alone, and a site's is that within a sphere whose radius is about 0.4 of its atom's shortest bond.", "A label such as Y2 counts that element's sites, in the structure's order."], "caution": "Some of these results are doubtful; see the notes after them.", "values": {"magnetic_order": "ferromagnetic", "kind_of_order_is_decided_in_this_method": false, "net_moment_μB_per_formula_unit": 0.55, "magnetisation_T": 0.026, "site_moments_μB": {"Y2": 0.04, "Y4": 0.04}, "spin_polarisation_at_fermi_level_percent": -2}, "structure": {"cell": {"a": 3.861, "b": 12.893, "c": 20.197}, "sites": [["Y", "4a", 0, 0, 0], ["Y", "4c", 0, 0.1727, 0.25], ["Y", "8f", 0, 0.2733, 0.5859], ["Y", "8f", 0, 0.4454, 0.1644], ["Pd", "4c", 0, 0.8357, 0.25], ["S", "8f", 0, 0.0874, 0.1235], ["S", "8f", 0, 0.3608, 0.0391]], "relaxed_in": "r²SCAN", "starting_structure": "a guess, made by putting other elements into another crystal's structure, and relaxing or resizing it with learned potentials"}, "ground_state": {"method": "r²SCAN", "program": "dft", "energy_above_hull_meV_per_atom": 0}, "notes_on_the_results": {"notes": ["The polarisation is averaged over about 0.1 eV, and is negative since it favours the minority spin.", "The magnetic order is undecided, since a rougher run with opposed spins, which are slight within the atomic spheres, ended near or below parallel spins and wasn't followed up. The values are for the lowest of the other states. DFT often gives a metal weak moments that the real one lacks, so this one's may not be real.", "No state is clearly lower than this one, of those found from eight collinear starts. One rougher run, whose opposed spins are slight within the atomic spheres, ended 1.2 meV per magnetic atom below parallel spins, and isn't counted among the other states. The atoms that count as magnetic here are half of the Y and all of the Pd."]}}